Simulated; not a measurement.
{"reaction": "SiH3N(CH3)2 + H2O2 → SiH2(N(CH3)2)(OOH) + H2", "what": "Protolysis in the gas: the OOH of H2O2 takes the place of H on Si, and that leaves with its H.", "about": "One reaction of two uncharged molecules in the gas. The first is a precursor for atomic layer or chemical vapour deposition, a fragment of one or the product of its earlier exchanges, and the other a co-reactant, etchant, by-product or radical that it may meet. Such reactions run where doses overlap, and are only analogues of those on a surface. The reaction was listed by rule, so the same pair may react faster in another way, and its molecules may never have been made. Each is taken as a monomer, though some, such as BH3 and many of Al's, dimerise. Formulas show which atoms are joined, and no multiple bonds.", "method": {"program": "PySCF 2.15.1, in Gaussian basis sets with density fitting. Elements beyond Kr have scalar-relativistic core potentials, and lighter ones no relativity.", "search": "The learned potential OrbMol-v2 searched each molecule's shapes, conformers and spins. It sought the path from random guesses with the bonds half made, and by drawing the free molecules together, and followed each saddle down on both sides. Isomers of one complex are taken to interconvert freely.", "structures": "The lowest few forms of each molecule and the lowest path's saddles were relaxed in ωB97X-D3(BJ), in def2-TZVP with def2-SVP on C and H. So were that path's intermediates, and the reactants' complex and the deepest one where the potential binds them by over 34 kJ/mol, in one whole spin. That functional also gave the harmonic vibrations (by finite differences), the dipoles, the Mayer bond orders and the Hirshfeld charges, whose free atoms are spherical, spin-restricted Hartree–Fock ones.", "energies": "Single points on those structures in def2-TZVPD, with no counterpoise correction. ωB97M-V is the main method, and each molecule has the spin that is lowest in it. Open shells are unrestricted, and so is a singlet saddle, pair's complex or molecule with a partly filled d shell, where ωB97X-D3(BJ) finds that lower. Those states were tested for stability only in that functional, from which the others start. The d⁰ molecules of Cr, Ru and Os were tested too, unless a doubt says otherwise, but are taken as open shells only where all four functionals prefer that by 8 kJ/mol or more, since exact exchange favours it. Other singlet molecules are restricted and untested. r²SCAN has no exact exchange, and usually puts barriers too low. Spin–orbit coupling is left out, but for the levels of free O, OH and halogen atoms, which are from separate first-order PBE0 runs in our DFT code.", "CCSD(T)": "On restricted Hartree–Fock orbitals with a frozen core, in def2-TZVPP, plus MP2's change on going to def2-QZVPP. It isn't extrapolated to a complete basis. Transition metals' outer s and p shells, and the d shells of Ga to Br and In to I, are correlated in these valence bases with no counterpoise correction, which overbinds their saddles and complexes (by up to 26 kJ/mol, or 39%, in a few tests in MP2).", "thermal_terms": "Ideal gases at 1 bar, of rigid rotors with unscaled harmonic vibrations, each in one conformer. The entropy of modes under about 100 cm⁻¹ is damped by Grimme's formula. All the methods share these terms.", "rates": "Transition-state theory from the free reactants over each saddle, with Eckart's tunnelling. That is in series with their meeting, as hard spheres 5 Å across, and with the products' parting, by detailed balance with such a meeting (or for a single product, with its falling apart at kT/h). They're forward rates, in the limit of high pressure, with any complex in a steady state. An error of 10 kJ/mol changes one eightfold at 300 °C. The shared entropies' error can be tenfold too, and isn't in the spread."}, "known_errors": ["Against measurements on small molecules, ωB97M-V missed three of our five marks. Its reaction enthalpies are off by 7 kJ/mol on average (8%) in 27 cases with no transition metal, which passed, and by 20 (24%) in 14 with one, which missed. Its 16 rates of abstraction are off threefold on average, which passed. Its 12 other rates are off twentyfold, and their changes between like cases by 106%, which missed. The worst are its only two of transition metals: Ti(NMe2)4 with NH3 is ten million times too slow, for no known reason, and Fe(CO)4 with H2, which changes spin, 20,000 times too fast. Its 20 activation energies are off by 7 kJ/mol (42%), which missed. In that order CCSD(T), which lacks that Ti case, is off by 6%, 16%, elevenfold, eightfold and 21%. Four more cases have no calculated rate. Nearly all the rates are of silanes and germanes, and none is of Mo, W, Ru, Rh or Ir, nor of an exchange between centres, a silylation, an addition to an oxo or a transfer of O.", "In 47 random cases with a rate, most of them small, a separate search from other random starts gave one over ten times higher in 1 (2%), by 300,000 times, and over ten times lower in 2.", "DFT refines only the potential's lowest saddle for a stage, unless that fails. "], "molecules": {"SiH3N(CH3)2": {"spin": "singlet", "reacting_bonds": ["Si–H 1.49 Å, order 0.95"], "charges_e": ["Si +0.34"], "dipole_D": 1.06, "symmetry_number": 1}, "H2O2": {"spin": "singlet", "reacting_bonds": ["H–O 0.97 Å, order 0.98"], "dipole_D": 1.85, "symmetry_number": 2}, "SiH2(N(CH3)2)(OOH)": {"spin": "singlet", "reacting_bonds": ["Si–O 1.69 Å, order 1.01; summed over that group's 2 donor atoms, 1.11"], "charges_e": ["Si +0.40"], "dipole_D": 1.14, "symmetry_number": 1}, "H2": {"spin": "singlet", "reacting_bonds": ["H–H 0.76 Å, order 1.00"], "dipole_D": 0.0, "symmetry_number": 2}}, "reaction_enthalpy_at_298_K_kJ_mol": {"ωB97M-V": -98.7, "PW6B95-D3(BJ)": -96.9, "PBE0-D3(BJ)": -89.2, "r²SCAN-D4": -104.0, "CCSD(T)": -99.5, "range": "14.8 kJ/mol, 15% of their mean size", "signs": "agree"}, "of_which_zero_point_kJ_mol": -15.0, "reaction_entropy_at_298_K_J_mol_K": -47.6, "ωB97M-V_reaction_free_energy_at_1_bar_kJ_mol": {"100 °C": -80.7, "200 °C": -76.0, "300 °C": -71.5, "400 °C": -67.3}, "paths": [{"whole_spin": "singlet", "tries": 208, "path": "The lowest found. A lower one may exist.", "stages": [{"saddle_between": "the reactants' complex and the products' complex, by descents on the potential, whose saddle is like this one", "imaginary_mode_cm-1": "1194i", "enthalpy_over_the_free_reactants_at_298_K_kJ_mol": {"ωB97M-V": 126.2, "PW6B95-D3(BJ)": 125.3, "PBE0-D3(BJ)": 118.4, "r²SCAN-D4": 105.2, "CCSD(T)": 134.4, "range": "29.2 kJ/mol, 24% of their mean size", "signs": "agree"}, "of_which_zero_point_kJ_mol": -5.4, "entropy_at_298_K_J_mol_K": -164.2, "parting": ["Si–H 1.80 Å, order 0.45", "H–O 1.29 Å, order 0.33"], "forming": ["Si–O 1.99 Å, order 0.50; summed over that group's 2 donor atoms, 0.53", "H–H 0.98 Å, order 0.47"], "other_bonds_between_the_two": ["Si–H 1.84 Å, order 0.20"], "charge_on_the_first_reactants_atoms_e": 0.08, "structure_Å": "C 0.00 0.00 0.00; H 0.45 0.44 0.91; H -0.32 -1.03 0.24; H 0.79 -0.06 -0.77; N -1.13 0.77 -0.48; C -0.76 2.12 -0.89; H -0.02 2.08 -1.71; H -1.65 2.66 -1.26; H -0.32 2.70 -0.06; Si -2.70 0.45 0.16; H -2.07 0.83 1.81; H -2.79 -1.02 0.14; H -3.52 1.37 -0.65; O -4.77 1.70 1.53; H -5.49 1.55 2.16; O -4.18 0.39 1.49; H -3.01 0.63 1.96"}]}], "rates": {"°C": [100, 200, 300, 400], "log10_rate_constant_cm3_per_molecule_and_s": {"ωB97M-V": [-32.2, -28.6, -26.1, -24.3], "PW6B95-D3(BJ)": [-32.1, -28.4, -26.0, -24.2], "PBE0-D3(BJ)": [-31.1, -27.7, -25.4, -23.7], "r²SCAN-D4": [-29.3, -26.2, -24.2, -22.7], "CCSD(T)": [-33.4, -29.4, -26.8, -24.9], "range": [4.1, 3.2, 2.6, 2.2]}, "ωB97M-V_log10_chance_per_collision": [-22.9, -19.3, -16.8, -15.1], "ωB97M-V_limited_at_300_°C_by": "a saddle", "ωB97M-V_tunnelling_factor_at_the_highest_saddle": [2.9, 1.9, 1.5, 1.3]}, "run_times": ["search over shapes, conformers and spins, with the learned potential OrbMol-v2, 4 runs (2 to 15 atoms): 12 to 43 s each on 4 vCPUs (AMD EPYC, Intel Xeon).", "ωB97X-D3(BJ) relaxations and vibrations, and single points in four functionals, in PySCF, 3 runs (2 to 13 atoms): 8 to 245 s each on 4 vCPUs (AMD EPYC).", "ωB97X-D3(BJ) relaxations and vibrations, and single points in four functionals, in PySCF (15 atoms): 465 s on 8 vCPUs (AMD EPYC).", "search for a reaction's path, with the learned potential OrbMol-v2, 2 runs (17 atoms): 480 to 500 s each on 16 vCPUs (AMD EPYC).", "ωB97X-D3(BJ) saddle search and vibrations, and single points in four functionals, in PySCF (17 atoms): 530 s on 8 vCPUs (Intel Xeon).", "CCSD(T) in a triple-zeta basis, and MP2 in that and a quadruple-zeta one, in PySCF, 2 runs (15 to 17 atoms): 992 to 1,858 s each on 16 vCPUs (AMD EPYC, Intel Xeon).", "CCSD(T) in a triple-zeta basis, and MP2 in that and a quadruple-zeta one, in PySCF (13 atoms): 349 s on 8 vCPUs (AMD EPYC).", "CCSD(T) in a triple-zeta basis, and MP2 in that and a quadruple-zeta one, in PySCF, 2 runs (2 to 4 atoms): 4 to 10 s each on 4 vCPUs (AMD EPYC)."]}